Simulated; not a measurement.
{"formula": "Ge2SiSe4", "space_group": "P2_1/c", "property": "effective masses", "method": {"name": "r²SCAN+rVV10 without spin–orbit coupling or phonons, as the bare bands' conductivity masses, averaged over each edge's carriers at 300 K", "program": "The DFT code and BoltzTraP2 26.3.1", "known_error": "In our tests against HSE06 with spin–orbit coupling, r²SCAN's mean masses were 8% off for the electrons of 12 semiconductors and 13% off for the holes of nine, which were mostly too light."}, "notes": ["A carrier's mass is the harmonic mean over directions.", "The distance to the next band is the least at one k-point, among the states within 0.1 eV of the edge.", "The remaining notes are on the crystal's structure and ground state.", "The gap in r²SCAN+rVV10 is typically 20 to 30% too narrow, by our tests."], "structure": {"cell": {"a": 7.988, "b": 7.311, "c": 12.986, "beta": 107.87}, "sites": [["Ge", "4e", 0.0508, 0.093, 0.352], ["Ge", "4e", 0.4347, 0.6051, 0.1228], ["Si", "4e", 0.3034, 0.7507, 0.8537], ["Se", "4e", 0.1194, 0.7099, 0.9573], ["Se", "4e", 0.237, 0.5181, 0.7322], ["Se", "4e", 0.2553, 0.4756, 0.2669], ["Se", "4e", 0.4093, 0.2198, 0.5456]], "relaxed_in": "r²SCAN+rVV10", "starting_structure": "a guess, made by putting other elements into another crystal's structure, and relaxing or resizing it with learned potentials"}, "values": {"electron_mass_mₑ": 0.59, "electron_masses_by_direction_mₑ": {"at 19° from [101]": 0.29, "along b": 0.79, "at 9° from [10−1]": 3.3}, "electron_density_of_states_mass_mₑ": 1.3, "effective_density_of_conduction_states_at_300_K_per_cm3": 3.6e+19, "conduction_bottom_at": "Γ", "distance_to_the_next_conduction_band_eV": 0.01, "hole_mass_mₑ": 0.76, "hole_masses_by_direction_mₑ": {"at 5° from c": 0.62, "at 5° from the normal to the bc plane": 0.73, "along b": 1.0}, "hole_density_of_states_mass_mₑ": 0.77, "effective_density_of_valence_states_at_300_K_per_cm3": 1.7e+19, "valence_top_at": "Γ", "distance_to_the_next_valence_band_eV": 0.23}, "ground_state": {"method": "r²SCAN+rVV10", "program": "dft", "energy_above_hull_meV_per_atom": 36, "magnetic_order": "none"}, "run_times": {"this_property": ["r²SCAN+rVV10 single point with band energies, 6 runs (28 atoms, 12 k-points): from 22 s (bands at 28 k-points) to 1.9 min (bands at 320 k-points) on 16 vCPUs (AMD EPYC), summing to 8.3 min.", "r²SCAN+rVV10 single point with band energies (28 atoms, 12 k-points, bands at 1 k-point): 29 s on 4 vCPUs (AMD EPYC).", "BoltzTraP2, band interpolation and Boltzmann transport (28 atoms, 8 bands, 698 irreducible k-points): 16 s on 4 vCPUs (AMD EPYC).", "Together these used 2.3 vCPU-hours."]}}